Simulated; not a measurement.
{"property": "segregation of a dopant, solute or vacancy to a planar fault", "host": "AlN", "host_structure": "wurtzite", "fault": "inversion domain boundary of the type IDB* on (1 0 -1 0)", "guest": "In on a site of Al, neutral", "series": ["Guests on sites of Al at the inversion domain boundary of the type IDB* on (1 0 -1 0) in wurtzite AlN"], "definition": "A segregation energy is that of the cell with the guest at a site, less that with it at the reference, 9.0 Å from the fault's middle. A negative one means that the fault binds the guest. The two elements change places across the boundary, and one side is shifted by c/2, so that as built no like atoms bond. The record is for this charge alone, which needn't be the stable one.", "method": "r²SCAN, with plane waves and PAW, in a fixed periodic cell of 336 sites, in which the faults lie 19 Å apart and the guest 9.3 Å from its images. The learned potential PET-MAD, which knows no charge, relaxed 24 starts, with the guest or its neighbours pushed off each site. r²SCAN relaxed every atom, from each ideal site, shaken and without symmetry. The plane waves faded out smoothly about a cutoff of 510 eV, with Gaussian smearing of 0.01 eV, and energies are taken to zero width. The k-mesh was 2×2×1, shifted off Γ. The DFT code's search for lower electronic states ran on each final structure, and included magnetic ones. HSE06 and PBEsol repeated the main sites as single points on r²SCAN's structures, at 480 and 480 eV. The structures were scaled by 1.002 for PBEsol, which brings the pure host to that functional's own volume. There is no spin–orbit coupling, and no vibration or temperature. Neighbours are listed out to 2.30 Å, or to 1.22 times the nearest one's distance if that is more.", "known_errors": "No segregation energy has been checked against a measurement. Wider or longer cells moved ten guests' energies by 0.003 eV (3%) on average, and at most by 0.019. A search with about three times the starts, and harder shakes, changed one of 32 cases drawn at random by over 0.01 eV: an interstitial H, by 0.08. None of those guests had a lone pair.", "segregation_energy_on_the_site_nearest_the_fault's_middle_eV": {"r2SCAN": 0.087, "HSE06": 0.088, "PBEsol": 0.072}, "agreement": "The methods agree on the sign. They span 0.016, or 19% of their mean size.", "lowest_site_near_the_fault": {"height_ang": -3.61, "segregation_energy_eV": {"r2SCAN": -0.007, "HSE06": -0.006, "PBEsol": -0.003}}, "sites": [{"height_ang": -0.94, "segregation_energy_eV": {"r2SCAN": 0.087, "HSE06": 0.088, "PBEsol": 0.072}, "r2SCAN": {"without_the_guest": {"neighbours_ang": "2 N at 1.874, 1 N at 1.883, 1 N at 1.921", "bader_charge_e": 2.5}, "neighbours_ang": "2 N at 2.067, 1 N at 2.087, 1 N at 2.194", "move_off_the_site_ang": 0.11, "bader_charge_e": 1.56, "gap_on_a_mesh_that_misses_the_band_edges_eV": 5.28}}, {"height_ang": -1.8, "segregation_energy_eV": {"r2SCAN": 0.16, "HSE06": 0.15, "PBEsol": 0.15}, "r2SCAN": {"without_the_guest": {"neighbours_ang": "2 N at 1.871, 1 N at 1.890, 1 N at 1.896", "bader_charge_e": 2.51}, "neighbours_ang": "2 N at 2.068, 2 N at 2.104", "move_off_the_site_ang": 0.0, "bader_charge_e": 1.58, "gap_on_a_mesh_that_misses_the_band_edges_eV": 5.37}}, {"height_ang": -3.61, "segregation_energy_eV": {"r2SCAN": -0.007, "HSE06": -0.006, "PBEsol": -0.003}, "r2SCAN": {"without_the_guest": {"neighbours_ang": "2 N at 1.887, 2 N at 1.895", "bader_charge_e": 2.5}, "neighbours_ang": "2 N at 2.088, 1 N at 2.102, 1 N at 2.112", "move_off_the_site_ang": 0.01, "bader_charge_e": 1.56, "gap_on_a_mesh_that_misses_the_band_edges_eV": 5.32}}, {"height_ang": -4.5, "segregation_energy_eV": {"r2SCAN": 0.001}, "r2SCAN": {"without_the_guest": {"neighbours_ang": "3 N at 1.888, 1 N at 1.901", "bader_charge_e": 2.5}, "neighbours_ang": "2 N at 2.088, 1 N at 2.095, 1 N at 2.116", "move_off_the_site_ang": 0.01, "bader_charge_e": 1.56, "gap_on_a_mesh_that_misses_the_band_edges_eV": 5.39}}, {"height_ang": -7.19, "segregation_energy_eV": {"r2SCAN": 0.001}, "r2SCAN": {"without_the_guest": {"neighbours_ang": "3 N at 1.888, 1 N at 1.900", "bader_charge_e": 2.5}, "neighbours_ang": "2 N at 2.089, 1 N at 2.094, 1 N at 2.115", "move_off_the_site_ang": 0.01, "bader_charge_e": 1.56, "gap_on_a_mesh_that_misses_the_band_edges_eV": 5.41}}, {"height_ang": 8.98, "role": "the reference", "stands_at_eV": 0.0, "r2SCAN": {"without_the_guest": {"neighbours_ang": "3 N at 1.888, 1 N at 1.900", "bader_charge_e": 2.5}, "neighbours_ang": "2 N at 2.089, 1 N at 2.094, 1 N at 2.115", "move_off_the_site_ang": 0.01, "bader_charge_e": 1.56, "gap_on_a_mesh_that_misses_the_band_edges_eV": 5.41}}], "relaxation_volume_at_the_reference_from_the_cell's_pressure_r2SCAN_ang3": 8.9, "clean_fault_r2SCAN": {"energy_mJ_per_m2": 245, "expansion_along_the_normal_ang": 0.029, "volume_for_each_site_ang3": 10.42}, "perfect_crystal_r2SCAN": {"space_group": "P6_3mc (186)", "unstrained_cell_to_which_the_indices_refer": {"a_ang": 3.107, "b_ang": 3.107, "c_ang": 4.979, "alpha": 90.0, "beta": 90.0, "gamma": 120.0}, "bulk_modulus_at_fixed_shape_and_sites_GPa": 211, "unstrained_gap_eV": 4.91}, "structures_r2SCAN": {"about": "The atoms are those nearest the guest, in Å from it, with z along the fault's normal.", "cell_ang": [[9.321, 0.0, 0.0], [0.0, 9.958, 0.0], [0.0, 0.0, 37.73]], "at_a_height_of_-0.94_ang": ["In 0.000 0.000 0.000", "N -1.727 0.560 -0.989", "N 1.727 0.560 -0.989", "N 0.000 -0.082 2.086", "N 0.000 -2.193 0.059", "Al 0.000 -1.985 1.932", "N 0.000 2.925 -0.014", "Al -1.592 2.425 -0.904", "Al 1.592 2.425 -0.904", "Al 3.140 -0.109 -0.010", "Al -3.140 -0.109 -0.010", "Al -1.583 -0.111 -2.721", "Al 1.583 -0.111 -2.721", "Al -1.559 -2.639 -0.861", "Al 1.559 -2.639 -0.861", "Al -1.576 0.563 2.803", "Al 1.575 0.563 2.803"], "at_the_reference": ["In 0.000 0.000 0.000", "N 1.710 -0.654 1.006", "N -1.710 -0.654 1.006", "N 0.000 -0.654 -1.989", "N 0.000 2.115 0.003", "N 0.000 -3.050 0.003", "Al 0.000 -2.526 -1.830", "Al 1.582 -2.525 0.925", "Al -1.582 -2.525 0.925", "Al 0.000 2.546 -1.818", "Al 1.573 2.547 0.919", "Al -1.573 2.547 0.919", "Al 3.136 0.003 0.014", "Al -3.136 0.003 0.014", "Al 1.570 0.002 -2.740", "Al -1.570 0.002 -2.740", "Al 1.582 0.001 2.743", "Al -1.582 0.001 2.743"]}, "run_times": ["r²SCAN relaxation of the perfect crystal, in the DFT code (4 atoms): 10 s on 8 vCPUs (AMD EPYC).", "a search of a boundary's structures on the learned potential PET-MAD (56 atoms): 50 s on 16 vCPUs (AMD EPYC).", "r²SCAN relaxation of a fault, with single points of it and of the perfect crystal, in the DFT code (56 atoms): 285 s on 16 vCPUs (AMD EPYC).", "a search of a guest's sites and forms on the learned potential PET-MAD (336 atoms): 177 s on 16 vCPUs (AMD EPYC).", "r²SCAN runs of the wide cell without a guest, in the DFT code, 2 runs (336 atoms): 19 to 100 s each on 16 vCPUs (AMD EPYC).", "r²SCAN relaxation and single point of a guest at one site, in the DFT code, 6 runs (336 atoms): 270 to 831 s each on 16 vCPUs (AMD EPYC, Intel Xeon).", "HSE06 single points on r²SCAN's structures, in the DFT code (336 atoms): 4,074 s on 32 vCPUs (AMD EPYC 9755).", "PBEsol search for the perfect crystal's volume, in the DFT code (4 atoms): 4 s on 8 vCPUs (AMD EPYC).", "PBEsol single points on r²SCAN's structures, in the DFT code, 4 runs (336 atoms): 105 to 145 s each on 16 vCPUs (AMD EPYC, Intel Xeon)."]}